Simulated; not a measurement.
{"formula": "CaPd2P", "space_group": "Pnma", "property": "Bader charges", "method": {"name": "r²SCAN, with Bader's analysis of the density", "program": "our DFT code", "known_error": "In our tests on over 100 crystals, our DFT code's and VASP's mean charges of an element differed by 0.01 e in the median, and by about 0.3 e at most, in perchlorates, where our DFT code's match a calculation with all the electrons."}, "notes": ["A Bader charge is not an oxidation state: in a salt it's usually smaller, and in an alloy it also counts how the atoms share the space.", "Our own script averages the atoms' charges, and gives any maximum of the density on a bond between two like atoms of a non-metal or metalloid to those atoms.", "Electrons between the atoms, as in an electride, count as an atom's unless the density has a maximum there."], "structure": {"cell": {"a": 7.381, "b": 6.888, "c": 5.435}, "sites": [["Ca", "4c", 0.0221, 0.25, 0.1264], ["Pd", "8d", 0.1716, 0.0502, 0.5953], ["P", "4c", 0.3675, 0.25, 0.8657]], "relaxed_in": "r²SCAN", "starting_structure": "a guess, made by putting other elements into a known structure and scaling its cell"}, "values": {"mean_charges_e": {"Ca": 1.4, "Pd": -0.41, "P": -0.57}, "mean_basin_volumes_Å3": {"Ca": 12.6, "Pd": 19.6, "P": 17.3}}, "ground_state": {"method": "r²SCAN", "program": "our DFT code", "energy_above_hull_meV_per_atom": 35, "magnetic_order": "none"}, "run_times": {"this_property": ["Our DFT code, r²SCAN single point with Bader charges (16 atoms, 336 k-points): 21 s on 16 vCPUs (Intel Xeon)."]}}